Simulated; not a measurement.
{"material": "I-42m Cu₂ZnSiTe₄(110) on Fm-3m Cs₂PtCl₆(110)", "family": "junctions of semiconductors and insulators", "design": {"substrate": "Cs2PtCl6", "film": "Cu2ZnSiTe4", "fit": 1}, "method": "One abrupt interface between two stoichiometric slabs in vacuum, at 0 K, with the film strained to the substrate. Indices are on the axes of each space group's standard setting. Each crystal was relaxed beforehand in r²SCAN+rVV10 in VASP. The learned potential PET-MAD ranked its faces and endings, and with D3 chose the arrangement, and but for magnetic metals and some other magnets set the film's thinning and inner displacements and each slab's far face, which DFT holds as they are. r²SCAN+rVV10 in our DFT code (PAW, 480 eV, dipole correction) relaxed up to 6 Å on each side of the interface, and the same atoms of each slab alone, for up to three pairs of endings. The values are those of the pair with the highest work of separation less the cost of its two cuts, which is the potential's less what the bare slabs gain in DFT. Band edges are those of the unstrained bulk crystals in HSE06, plus any spin–orbit shift from r²SCAN in VASP, lined up by the atoms' potentials in each slab's middle, and followed to the interface along any field there.", "check_against_measurements": {"summary": "The valence offsets were compared with published measurements on 103 pairs, whatever face was measured, and the conduction offsets on 40, many of them derived from measured gaps. They were 0.91 and 0.93 eV off (root mean square). Half of the valence offsets were within 0.38 eV, but 19 missed by over 1 eV, and the worst by 3.9 eV. Sorted afterwards, those with a face that is said to be made neutral by a partly filled plane, or with a warning of a field, did no better than predicting no change, and those with a gap of over 6 eV were about 1.2 eV off. The work and the dipole are unchecked. About a fifth of the library was added after this comparison: most of its magnets, ordered alloys and semimetals, every crystal of over 24 atoms, and those with Pr, Nd or a noble gas.", "properties": {"valence offset": {"bar": "missed, with a mean error in a change of 0.92 eV, against a bar of 0.35 and 1.76 for predicting no change", "least_change_taken_as_resolved": "0.95 eV"}, "conduction offset": {"bar": "missed, with a mean error in a change of 0.70 eV, against a bar of 0.35 and 1.42 for predicting no change", "least_change_taken_as_resolved": "0.95 eV"}}}, "known_limit": "Our DFT code often warns that a k-mesh, which is shifted off Γ, lacks the crystal's symmetry. For 107 bulk crystals with that warning, the HSE06 gaps were within 0.1 eV of VASP's. Its effect on the slabs is untested.", "warnings": ["Nothing tests how far the two crystals would react in time, or whether this interface could be grown. Other faces, endings or oxygen contents can give very different values."], "caution": "Some of these results are doubtful; see the notes after them.", "substrate": {"formula": "Cs2PtCl6", "space_group": "Fm-3m", "lattice_lengths_A": [10.153, 10.153, 10.153], "face": "(110)", "cells_in_the_ending": 1, "outer_planes_before_relaxing": "Cl₂, Cs₂PtCl₂ at 1.7 Å (the cut goes through a plane of Cl₄, and leaves it partly filled, with Cl₂)", "on_the_relaxed_bare_face": "each element's outermost atom lies at a depth of 0.0 Å for Cl, 1.6 Å for Pt and 1.6 Å for Cs", "hse06_gap_eV": 3.15, "r2scan_rvv10_gap_without_spin_orbit_coupling_eV": 2.18, "spin_orbit_coupling_included": true, "bare_ionisation_energy_eV": 7.84, "bare_electron_affinity_eV": 4.69}, "film": {"formula": "Cu2ZnSiTe4", "space_group": "I-42m", "lattice_lengths_A": [5.952, 5.952, 11.845], "face": "(110)", "cells_in_the_ending": 1, "outer_planes_before_relaxing": "CuTe, ZnSiTe₂ at 2.1 Å (the cut goes through a plane of Cu₂Te₂, and leaves it partly filled, with CuTe)", "on_the_relaxed_bare_face": "each element's outermost atom lies at a depth of 0.0 Å for Te, 0.8 Å for Cu, 2.2 Å for Si and 2.9 Å for Zn", "note": "The lattice lengths are the unstrained crystal's, and the bare levels the strained film's.", "hse06_gap_eV": 0.88, "r2scan_rvv10_gap_without_spin_orbit_coupling_eV": 0.5, "spin_orbit_coupling_included": true, "bare_ionisation_energy_eV": 5.18, "bare_electron_affinity_eV": 4.3}, "fit": "3 cells of Cu₂ZnSiTe₄(110) on 2 of Cs₂PtCl₆(110), with [1-11] along [1-10], in 145.8 Å² and 252 atoms; the film is strained by −1.0% and −1.5% in the plane and +1.1% along its normal", "values": {"valence_offset_eV": 2.47, "conduction_offset_eV": 0.19, "work_of_separation_J_per_m2": 0.24, "shortest_distance_across_A": 2.2, "interface_dipole_eV": -0.2, "alignment": "staggered (type II), with the lower conduction edge in Cs₂PtCl₆ and the higher valence edge in Cu₂ZnSiTe₄"}, "standard_errors": {"valence_offset_eV": 0.2, "conduction_offset_eV": 0.2, "interface_dipole_eV": 0.2}, "definitions": {"valence_offset_eV": "The film's valence edge less the substrate's.", "conduction_offset_eV": "The film's conduction edge less the substrate's.", "work_of_separation_J_per_m2": "The energy to part the interface into two relaxed slabs, with the film still strained.", "shortest_distance_across_A": "The shortest distance between an atom of the substrate and one of the film.", "interface_dipole_eV": "How far joining raises the film's levels against the substrate's, from where a common vacuum level puts them.", "standard_errors": "Rough allowances for tied endings, a field in a slab, charge in r²SCAN's bands or a semimetal's gap on the k-mesh. They aren't statistical, and leave out the method's own error."}, "search": ["the learned potential PET-MAD, with D3's dispersion, relaxed 32 placings, and has a work of separation of 0.31 J/m² for this one", "Cs₂PtCl₆ ends, before relaxing and in one cell of its face, in Cl₂, Cs₂PtCl₂ at 1.7 Å (the cut goes through a plane of Cl₄, and leaves it partly filled, with Cl₂)", "Cu₂ZnSiTe₄ ends, before relaxing and in one cell of its face, in CuTe, ZnSiTe₂ at 2.1 Å (the cut goes through a plane of Cu₂Te₂, and leaves it partly filled, with CuTe)"], "other_endings": [], "bonding": "shortest distance across 2.20 Å (Cu–Cl, the film's atom first); contacts within 1.17 times their covalent radii and 0.7 Å of both atoms' shortest: Cu–Cl 2.1 per nm² at 2.20–2.26 Å, Te–Cs 1.4 per nm² at 3.66–3.95 Å", "structure": {"cell_A": [[7.179, 0.0, 0.0], [0.0, 20.306, 0.0], [0.0, 0.0, 61.44]], "symbols": "Cl Cl Cs Cs Pt Cl Cl Cl Cl Cl Cl Cs Cs Pt Cl Cl Cl Cl Cl Cl Cs Cs Pt Cl Cl Cl Cl Cl Cl Cs Cs Pt Cl Cl Cl Cl Cl Cl Cs Cs Pt Cl Cl Cl Cl Cl Cl Cs Cs Pt Cl Cl Cl Cl Cl Cl Cs Cs Pt Cl Cl Cl Cl Cl Cl Cs Cs Pt Cl Cl Cl Cl Cl Cl Cs Cs Pt Cl Cl Cl Cl Cl Cl Cs Cs Pt Cl Cl Cl Cl Cl Cl Cs Cs Pt Cl Cl Cl Cl Cl Cl Cs Cs Pt Cl Cl Cl Cl Cu Te Zn Si Te Te Te Cu Cu Te Zn Si Te Te Te Cu Cu Te Zn Si Te Te Te Cu Cu Te Zn Si Te Te Te Cu Cu Te Zn Si Te Te Te Cu Cu Te Zn Si Te Te Te Cu Cu Te Zn Si Te Te Te Cu Cu Te Zn Si Te Te Te Cu Cu Te Zn Si Te Te Te Cu Cu Te Zn Si Te Te Te Cu Cu Te Zn Si Te Te Te Cu Cu Te Zn Si Te Te Te Cu Cu Te Zn Si Te Te Te Cu Cu Te Zn Si Te Te Te Cu Cu Te Zn Si Te Te Te Cu Cu Te Zn Si Te Te Te Cu Cu Te Zn Si Te Te Te Cu Cu Te Zn Si Te Te Te Cu", "substrate_atoms": 108, "positions_from_the_learned_potential_A": [[1.93, 5.07, 6.52], [5.24, 5.07, 6.51], [0.0, 7.52, 8.18], [0.0, 2.63, 8.18], [3.59, 5.08, 8.16], [3.59, 2.73, 8.16], [3.59, 7.42, 8.15], [5.25, 5.07, 9.82], [1.93, 5.07, 9.83], [5.53, 20.3, 10.07], [1.65, 20.3, 10.07], [3.59, 2.55, 11.75], [3.59, 7.6, 11.75], [0.0, 0.0, 11.74], [0.0, 7.82, 11.74], [0.0, 2.34, 11.74], [1.65, 10.15, 13.4], [5.53, 10.15, 13.4], [1.94, 5.08, 13.68], [5.24, 5.08, 13.68], [0.0, 7.61, 15.33], [0.0, 2.54, 15.33], [3.59, 5.08, 15.33], [3.59, 2.74, 15.33], [3.59, 7.42, 15.33], [5.24, 5.08, 16.99], [1.94, 5.08, 16.99], [5.53, 10.15, 17.27], [1.65, 10.15, 17.27], [3.59, 2.54, 18.92], [3.59, 7.61, 18.92], [0.0, 0.0, 18.92], [0.0, 7.81, 18.92], [0.0, 2.34, 18.92], [1.65, 0.0, 20.58], [5.53, 0.0, 20.58], [1.94, 5.08, 20.86], [5.24, 5.08, 20.86], [0.02, 7.61, 22.5], [7.16, 2.53, 22.38], [3.59, 5.05, 22.5], [3.56, 2.71, 22.46], [3.62, 7.4, 22.59], [5.31, 4.96, 24.11], [1.91, 5.04, 24.15], [5.37, 0.1, 24.44], [1.5, 0.08, 24.42], [3.46, 2.63, 25.95], [3.86, 7.09, 26.17], [7.05, 0.18, 26.08], [0.4, 7.28, 26.32], [7.06, 2.52, 25.99], [1.6, 0.3, 27.66], [5.3, 0.36, 27.74], [1.93, 15.22, 6.52], [5.24, 15.23, 6.51], [0.0, 17.67, 8.18], [0.0, 12.79, 8.18], [3.59, 15.23, 8.16], [3.59, 12.89, 8.16], [3.59, 17.57, 8.15], [5.25, 15.23, 9.82], [1.93, 15.23, 9.83], [5.53, 10.15, 10.07], [1.65, 10.15, 10.07], [3.59, 12.7, 11.75], [3.59, 17.76, 11.75], [0.0, 10.15, 11.74], [0.0, 17.97, 11.74], [0.0, 12.49, 11.74], [1.65, 20.31, 13.4], [5.53, 20.31, 13.4], [1.94, 15.23, 13.68], [5.24, 15.23, 13.68], [0.0, 17.77, 15.33], [0.0, 12.69, 15.33], [3.59, 15.23, 15.33], [3.59, 12.89, 15.33], [3.59, 17.57, 15.33], [5.24, 15.23, 16.99], [1.94, 15.23, 16.99], [5.53, 20.31, 17.27], [1.65, 20.31, 17.27], [3.59, 12.69, 18.92], [3.59, 17.77, 18.92], [0.0, 10.15, 18.92], [0.0, 17.97, 18.92], [0.0, 12.49, 18.92], [1.65, 10.15, 20.58], [5.53, 10.15, 20.58], [1.94, 15.23, 20.86], [5.24, 15.23, 20.86], [7.14, 17.79, 22.46], [0.01, 12.66, 22.45], [3.59, 15.22, 22.52], [3.6, 12.86, 22.5], [3.57, 17.55, 22.55], [5.24, 15.21, 24.21], [1.92, 15.2, 24.2], [5.64, 9.83, 25.5], [1.63, 9.97, 24.79], [3.6, 12.6, 25.94], [3.42, 17.92, 26.04], [0.42, 9.59, 26.76], [7.01, 18.14, 26.15], [0.37, 11.88, 27.19], [2.45, 9.49, 27.96], [6.52, 8.95, 28.83], [0.64, 15.83, 54.17], [2.86, 15.32, 54.93], [6.48, 13.01, 52.08], [3.57, 16.3, 52.79], [6.03, 15.52, 52.57], [1.49, 12.05, 52.99], [2.48, 15.41, 50.63], [2.26, 12.86, 50.69], [0.12, 16.28, 50.5], [4.74, 12.04, 50.43], [3.62, 16.29, 48.42], [6.01, 12.92, 48.42], [1.25, 12.15, 48.42], [6.11, 15.45, 48.42], [4.78, 12.07, 46.36], [0.01, 16.31, 46.29], [2.4, 12.92, 46.29], [2.39, 15.45, 46.22], [6.01, 12.91, 44.16], [3.62, 16.3, 44.17], [6.04, 15.54, 44.16], [1.33, 12.06, 44.16], [2.38, 15.45, 42.11], [2.4, 12.92, 42.04], [0.01, 16.31, 42.04], [4.78, 12.07, 41.97], [3.62, 16.29, 39.91], [6.01, 12.92, 39.91], [1.25, 12.15, 39.91], [6.11, 15.45, 39.91], [4.78, 12.07, 37.86], [0.01, 16.31, 37.78], [2.4, 12.92, 37.79], [2.39, 15.45, 37.72], [6.01, 12.91, 35.66], [3.62, 16.3, 35.66], [6.04, 15.54, 35.66], [1.33, 12.06, 35.66], [2.41, 15.41, 33.61], [2.33, 12.81, 33.42], [7.12, 16.24, 33.44], [4.74, 12.02, 33.59], [4.13, 16.5, 31.97], [5.86, 12.86, 31.48], [1.2, 12.28, 31.19], [6.3, 15.39, 31.17], [4.54, 12.32, 29.52], [2.78, 10.57, 29.91], [5.43, 9.06, 54.17], [0.46, 8.55, 54.93], [4.09, 6.24, 52.08], [1.17, 9.53, 52.79], [3.63, 8.75, 52.57], [6.28, 5.28, 52.99], [0.08, 8.64, 50.63], [7.04, 6.09, 50.69], [4.9, 9.51, 50.5], [2.35, 5.27, 50.43], [1.23, 9.53, 48.42], [3.62, 6.15, 48.42], [6.04, 5.39, 48.42], [3.72, 8.68, 48.42], [2.38, 5.3, 46.36], [4.79, 9.54, 46.29], [0.01, 6.15, 46.29], [7.17, 8.68, 46.22], [3.62, 6.14, 44.16], [1.23, 9.53, 44.17], [3.65, 8.77, 44.16], [6.11, 5.3, 44.16], [7.17, 8.68, 42.11], [0.01, 6.15, 42.04], [4.79, 9.54, 42.04], [2.39, 5.3, 41.97], [1.23, 9.53, 39.91], [3.62, 6.15, 39.91], [6.04, 5.39, 39.91], [3.72, 8.68, 39.91], [2.38, 5.3, 37.86], [4.79, 9.54, 37.78], [0.01, 6.15, 37.79], [7.17, 8.68, 37.72], [3.62, 6.14, 35.66], [1.23, 9.53, 35.66], [3.65, 8.77, 35.66], [6.11, 5.3, 35.66], [0.02, 8.61, 33.63], [7.11, 5.99, 33.38], [4.81, 9.5, 33.53], [2.37, 5.26, 33.51], [1.57, 9.83, 31.97], [3.48, 6.13, 31.37], [5.98, 5.52, 31.12], [3.86, 8.67, 31.34], [2.21, 5.37, 29.4], [0.32, 7.01, 29.39], [3.03, 2.29, 54.17], [5.25, 1.78, 54.93], [1.7, 19.77, 52.08], [5.96, 2.76, 52.79], [1.24, 1.99, 52.57], [3.88, 18.81, 52.99], [4.87, 1.87, 50.63], [4.65, 19.62, 50.69], [2.51, 2.74, 50.5], [7.14, 18.81, 50.43], [6.01, 2.76, 48.42], [1.23, 19.69, 48.42], [3.65, 18.92, 48.42], [1.33, 1.91, 48.42], [7.17, 18.84, 46.36], [2.4, 2.77, 46.29], [4.79, 19.69, 46.29], [4.78, 1.91, 46.22], [1.23, 19.68, 44.16], [6.01, 2.76, 44.17], [1.25, 2.0, 44.16], [3.72, 18.83, 44.16], [4.78, 1.92, 42.11], [4.79, 19.69, 42.04], [2.4, 2.77, 42.04], [7.17, 18.84, 41.97], [6.01, 2.76, 39.91], [1.23, 19.69, 39.91], [3.65, 18.92, 39.91], [1.33, 1.91, 39.91], [7.17, 18.84, 37.86], [2.4, 2.77, 37.78], [4.79, 19.69, 37.79], [4.78, 1.91, 37.72], [1.23, 19.68, 35.66], [6.01, 2.76, 35.66], [1.25, 2.0, 35.66], [3.72, 18.83, 35.66], [4.78, 1.96, 33.59], [4.91, 19.71, 33.56], [2.24, 2.7, 33.36], [0.09, 18.8, 33.55], [6.49, 3.05, 31.91], [1.3, 19.61, 31.45], [3.82, 19.01, 31.36], [1.45, 1.85, 31.07], [0.38, 18.09, 29.74], [5.49, 19.4, 29.52]], "relaxed_positions_A": [[1.93, 5.07, 6.52], [5.24, 5.07, 6.51], [0.0, 7.52, 8.18], [0.0, 2.63, 8.18], [3.59, 5.08, 8.16], [3.59, 2.73, 8.16], [3.59, 7.42, 8.15], [5.25, 5.07, 9.82], [1.93, 5.07, 9.83], [5.53, 20.3, 10.07], [1.65, 20.3, 10.07], [3.59, 2.55, 11.75], [3.59, 7.6, 11.75], [0.0, 0.0, 11.74], [0.0, 7.82, 11.74], [0.0, 2.34, 11.74], [1.65, 10.15, 13.4], [5.53, 10.15, 13.4], [1.94, 5.08, 13.68], [5.24, 5.08, 13.68], [0.0, 7.61, 15.33], [0.0, 2.54, 15.33], [3.59, 5.08, 15.33], [3.59, 2.74, 15.33], [3.59, 7.42, 15.33], [5.24, 5.08, 16.99], [1.94, 5.08, 16.99], [5.53, 10.15, 17.27], [1.65, 10.15, 17.27], [3.59, 2.54, 18.92], [3.59, 7.61, 18.92], [0.0, 0.0, 18.92], [0.0, 7.81, 18.92], [0.0, 2.34, 18.92], [1.65, 0.0, 20.58], [5.53, 0.0, 20.58], [1.94, 5.08, 20.86], [5.24, 5.08, 20.86], [0.02, 7.63, 22.58], [7.16, 2.53, 22.43], [3.6, 5.04, 22.5], [3.57, 2.7, 22.46], [3.62, 7.39, 22.58], [5.3, 4.97, 24.1], [1.93, 5.03, 24.14], [5.35, 0.11, 24.42], [1.53, 0.09, 24.36], [3.45, 2.64, 26.01], [3.96, 7.11, 26.28], [7.05, 0.19, 26.04], [0.5, 7.3, 26.15], [7.04, 2.53, 25.98], [1.59, 0.32, 27.6], [5.31, 0.32, 27.73], [1.93, 15.22, 6.52], [5.24, 15.23, 6.51], [0.0, 17.67, 8.18], [0.0, 12.79, 8.18], [3.59, 15.23, 8.16], [3.59, 12.89, 8.16], [3.59, 17.57, 8.15], [5.25, 15.23, 9.82], [1.93, 15.23, 9.83], [5.53, 10.15, 10.07], [1.65, 10.15, 10.07], [3.59, 12.7, 11.75], [3.59, 17.76, 11.75], [0.0, 10.15, 11.74], [0.0, 17.97, 11.74], [0.0, 12.49, 11.74], [1.65, 20.31, 13.4], [5.53, 20.31, 13.4], [1.94, 15.23, 13.68], [5.24, 15.23, 13.68], [0.0, 17.77, 15.33], [0.0, 12.69, 15.33], [3.59, 15.23, 15.33], [3.59, 12.89, 15.33], [3.59, 17.57, 15.33], [5.24, 15.23, 16.99], [1.94, 15.23, 16.99], [5.53, 20.31, 17.27], [1.65, 20.31, 17.27], [3.59, 12.69, 18.92], [3.59, 17.77, 18.92], [0.0, 10.15, 18.92], [0.0, 17.97, 18.92], [0.0, 12.49, 18.92], [1.65, 10.15, 20.58], [5.53, 10.15, 20.58], [1.94, 15.23, 20.86], [5.24, 15.23, 20.86], [7.14, 17.79, 22.52], [0.01, 12.63, 22.56], [3.58, 15.22, 22.52], [3.59, 12.85, 22.5], [3.56, 17.57, 22.54], [5.23, 15.22, 24.2], [1.92, 15.2, 24.19], [5.65, 9.79, 25.31], [1.67, 10.04, 24.66], [3.63, 12.54, 25.97], [3.41, 17.95, 26.08], [0.42, 9.59, 26.63], [7.01, 18.14, 26.09], [0.28, 11.88, 27.07], [2.43, 9.58, 27.88], [6.49, 8.88, 28.68], [0.67, 15.83, 54.16], [2.88, 15.32, 54.91], [6.51, 13.01, 52.06], [3.59, 16.3, 52.77], [6.05, 15.53, 52.56], [1.52, 12.05, 52.97], [2.5, 15.42, 50.61], [2.28, 12.86, 50.68], [0.14, 16.28, 50.48], [4.77, 12.04, 50.41], [3.65, 16.3, 48.4], [6.04, 12.92, 48.4], [1.28, 12.16, 48.4], [6.14, 15.45, 48.4], [4.81, 12.07, 46.35], [0.04, 16.31, 46.27], [2.43, 12.93, 46.28], [2.41, 15.46, 46.21], [6.04, 12.91, 44.15], [3.65, 16.31, 44.15], [6.07, 15.54, 44.15], [1.36, 12.07, 44.15], [2.41, 15.46, 42.09], [2.43, 12.93, 42.02], [0.03, 16.31, 42.03], [4.81, 12.07, 41.96], [3.65, 16.3, 39.9], [6.04, 12.92, 39.9], [1.28, 12.16, 39.9], [6.14, 15.45, 39.9], [4.81, 12.07, 37.84], [0.04, 16.31, 37.77], [2.43, 12.93, 37.77], [2.41, 15.46, 37.7], [6.04, 12.91, 35.64], [3.65, 16.31, 35.64], [6.07, 15.54, 35.64], [1.36, 12.07, 35.64], [2.39, 15.41, 33.62], [2.32, 12.81, 33.4], [7.13, 16.26, 33.44], [4.73, 12.03, 33.57], [4.1, 16.46, 31.98], [5.86, 12.84, 31.48], [1.2, 12.28, 31.18], [6.28, 15.36, 31.22], [4.51, 12.33, 29.52], [2.76, 10.56, 29.88], [5.45, 9.06, 54.16], [0.49, 8.55, 54.91], [4.12, 6.24, 52.06], [1.2, 9.53, 52.77], [3.66, 8.76, 52.56], [6.3, 5.28, 52.97], [0.11, 8.65, 50.61], [7.07, 6.09, 50.68], [4.93, 9.51, 50.48], [2.38, 5.27, 50.41], [1.25, 9.53, 48.4], [3.65, 6.15, 48.4], [6.07, 5.39, 48.4], [3.75, 8.68, 48.4], [2.41, 5.3, 46.35], [4.82, 9.54, 46.27], [0.03, 6.16, 46.28], [7.2, 8.69, 46.21], [3.65, 6.15, 44.15], [1.26, 9.54, 44.15], [3.67, 8.77, 44.15], [6.14, 5.3, 44.15], [7.2, 8.69, 42.09], [0.04, 6.16, 42.02], [4.82, 9.54, 42.03], [2.41, 5.3, 41.96], [1.25, 9.53, 39.9], [3.65, 6.15, 39.9], [6.07, 5.39, 39.9], [3.75, 8.68, 39.9], [2.41, 5.3, 37.84], [4.82, 9.54, 37.77], [0.03, 6.16, 37.77], [7.2, 8.69, 37.7], [3.65, 6.15, 35.64], [1.26, 9.54, 35.64], [3.67, 8.77, 35.64], [6.14, 5.3, 35.64], [0.01, 8.63, 33.62], [7.13, 6.03, 33.38], [4.8, 9.52, 33.51], [2.38, 5.27, 33.48], [1.59, 9.82, 31.97], [3.46, 6.17, 31.37], [5.97, 5.5, 31.15], [3.9, 8.7, 31.29], [2.19, 5.44, 29.39], [0.19, 6.99, 29.5], [3.06, 2.29, 54.16], [5.28, 1.78, 54.91], [1.73, 19.78, 52.06], [5.99, 2.76, 52.77], [1.27, 1.99, 52.56], [3.91, 18.82, 52.97], [4.9, 1.88, 50.61], [4.68, 19.63, 50.68], [2.54, 2.74, 50.48], [7.17, 18.81, 50.41], [6.04, 2.76, 48.4], [1.26, 19.69, 48.4], [3.67, 18.93, 48.4], [1.36, 1.92, 48.4], [7.2, 18.84, 46.35], [2.43, 2.77, 46.27], [4.82, 19.7, 46.28], [4.81, 1.92, 46.21], [1.25, 19.68, 44.15], [6.04, 2.77, 44.15], [1.28, 2.01, 44.15], [3.75, 18.84, 44.15], [4.81, 1.92, 42.09], [4.82, 19.7, 42.02], [2.43, 2.77, 42.03], [7.2, 18.84, 41.96], [6.04, 2.76, 39.9], [1.26, 19.69, 39.9], [3.67, 18.93, 39.9], [1.36, 1.92, 39.9], [7.2, 18.84, 37.84], [2.43, 2.77, 37.77], [4.82, 19.7, 37.77], [4.81, 1.92, 37.7], [1.25, 19.68, 35.64], [6.04, 2.77, 35.64], [1.28, 2.01, 35.64], [3.75, 18.84, 35.64], [4.79, 1.97, 33.59], [4.92, 19.73, 33.55], [2.26, 2.71, 33.36], [0.09, 18.8, 33.53], [6.52, 3.04, 31.93], [1.31, 19.6, 31.44], [3.83, 18.98, 31.38], [1.46, 1.85, 31.08], [0.4, 18.12, 29.71], [5.46, 19.37, 29.52]], "largest_force_eV_per_A": 0.039}, "notes_on_the_results": {"warnings": ["Cs₂PtCl₆'s bare levels, and so the dipole, are those of its partly filled plane, and may be far from a real surface's. So may the line-up, where the crystals hardly bond.", "Cu₂ZnSiTe₄'s bare levels, and so the dipole, are those of its partly filled plane, and may be far from a real surface's. So may the line-up, where the crystals hardly bond.", "In r²SCAN's narrower gaps the two crystals' bands overlap, so charge that passes between them may make the offsets too small.", "The joined cell has rearranged, moving an atom of Cl in Cs₂PtCl₆ by 1.8 Å and an atom of Cu in Cu₂ZnSiTe₄ by 2.5 Å, and another search could end elsewhere.", "Alone, the slab of Cu₂ZnSiTe₄ has rearranged, moving an atom of Cu by 2.4 Å, much as in the joined cell. Its bare levels are that slab's, and the work is measured against it."]}, "run_times": ["structure search with the learned potential PET-MAD and D3 (252 atoms): 533 s on 16 vCPUs (AMD EPYC).", "r²SCAN+rVV10 potentials and edges of a bulk crystal in our DFT code, 2 runs (8 to 9 atoms): 8 s each on 16 vCPUs (AMD EPYC).", "HSE06 band edges of a bulk crystal in our DFT code, 2 runs (8 to 9 atoms): 10 to 17 s each on 16 vCPUs (AMD EPYC).", "r²SCAN+rVV10 relaxation of a slab in our DFT code, 3 runs (108 to 252 atoms): 114 to 2,522 s each on 16 vCPUs (AMD EPYC, Intel Xeon).", "r²SCAN+rVV10 single point of a slab in our DFT code (252 atoms): 1,123 s on 60 vCPUs (Intel Xeon).", "r²SCAN+rVV10 single point of a slab in our DFT code, 2 runs (108 to 144 atoms): 96 to 220 s each on 16 vCPUs (AMD EPYC)."]}